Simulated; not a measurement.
{"material": "Pmc2₁ AlGaN₂(010) [wurtzite (10-10)] on C2/m HgCdO₂(100)", "family": "junctions of semiconductors and insulators", "design": {"substrate": "HgCdO2", "film": "AlGaN2", "fit": 1}, "method": "One abrupt interface between two stoichiometric slabs in vacuum, at 0 K, with the film strained to the substrate. Indices are on the axes of each space group's standard setting. Each crystal was relaxed beforehand in r²SCAN+rVV10 in VASP. The learned potential PET-MAD ranked its faces and endings, and with D3 chose the arrangement, and but for magnetic metals and some other magnets set the film's thinning and inner displacements and each slab's far face, which DFT holds as they are. r²SCAN+rVV10 in our DFT code (PAW, 480 eV, dipole correction) relaxed up to 6 Å on each side of the interface, and the same atoms of each slab alone, for up to three pairs of endings. The values are those of the pair with the highest work of separation less the cost of its two cuts, which is the potential's less what the bare slabs gain in DFT. Band edges are those of the unstrained bulk crystals in HSE06, plus any spin–orbit shift from r²SCAN in VASP, lined up by the atoms' potentials in each slab's middle, and followed to the interface along any field there.", "check_against_measurements": {"summary": "The valence offsets were compared with published measurements on 103 pairs, whatever face was measured, and the conduction offsets on 40, many of them derived from measured gaps. They were 0.91 and 0.93 eV off (root mean square). Half of the valence offsets were within 0.38 eV, but 19 missed by over 1 eV, and the worst by 3.9 eV. Sorted afterwards, those with a face that is said to be made neutral by a partly filled plane, or with a warning of a field, did no better than predicting no change, and those with a gap of over 6 eV were about 1.2 eV off. The work and the dipole are unchecked. About a fifth of the library was added after this comparison: most of its magnets, ordered alloys and semimetals, every crystal of over 24 atoms, and those with Pr, Nd or a noble gas.", "properties": {"valence offset": {"bar": "missed, with a mean error in a change of 0.92 eV, against a bar of 0.35 and 1.76 for predicting no change", "least_change_taken_as_resolved": "0.95 eV"}, "conduction offset": {"bar": "missed, with a mean error in a change of 0.70 eV, against a bar of 0.35 and 1.42 for predicting no change", "least_change_taken_as_resolved": "0.95 eV"}}}, "known_limit": "Our DFT code often warns that a k-mesh, which is shifted off Γ, lacks the crystal's symmetry. For 107 bulk crystals with that warning, the HSE06 gaps were within 0.1 eV of VASP's. Its effect on the slabs is untested.", "warnings": ["Under this face, AlGaN₂'s ordered cell has planes with unlike shares of Ga and Al, where a random alloy's are alike. So its bare levels and the values belong to this ordering and ending, and needn't be the alloy's.", "AlGaN₂ is a small ordered cell, which stands for a crystal whose mixed atoms are usually disordered. Its gap and band edges may differ from a random one's by a few tenths of an eV.", "Nothing tests how far the two crystals would react in time, or whether this interface could be grown. Other faces, endings or oxygen contents can give very different values."], "substrate": {"formula": "HgCdO2", "space_group": "C2/m", "lattice_lengths_A": [6.019, 3.463, 6.466], "face": "(100)", "cells_in_the_ending": 1, "outer_planes_before_relaxing": "O, HgCd at 0.7 Å, O at 1.4 Å, O at 2.9 Å", "on_the_relaxed_bare_face": "each element's outermost atom lies at a depth of 0.0 Å for O, 0.5 Å for Hg and 0.6 Å for Cd", "hse06_gap_eV": 1.85, "r2scan_rvv10_gap_without_spin_orbit_coupling_eV": 0.79, "spin_orbit_coupling_included": true, "bare_ionisation_energy_eV": 6.46, "bare_electron_affinity_eV": 4.61}, "film": {"formula": "AlGaN2", "space_group": "Pmc2_1", "lattice_lengths_A": [3.141, 5.435, 5.088], "face": "(010)", "cells_in_the_ending": 1, "outer_planes_before_relaxing": "GaN, AlN at 0.9 Å, AlN at 2.7 Å", "on_the_relaxed_bare_face": "each element's outermost atom lies at a depth of 0.0 Å for N, 0.2 Å for Ga and 0.7 Å for Al", "note": "The lattice lengths are the unstrained crystal's, and the bare levels the strained film's.", "hse06_gap_eV": 4.39, "r2scan_rvv10_gap_without_spin_orbit_coupling_eV": 3.55, "spin_orbit_coupling_included": true, "bare_ionisation_energy_eV": 6.86, "bare_electron_affinity_eV": 2.47}, "fit": "4 cells of AlGaN₂(010) on 3 of HgCdO₂(100), with [100] along [001], in 67.2 Å² and 224 atoms; the film is strained by +2.9% and +2.1% in the plane and −1.4% along its normal", "values": {"valence_offset_eV": -0.11, "conduction_offset_eV": 2.43, "work_of_separation_J_per_m2": 1.01, "shortest_distance_across_A": 1.92, "interface_dipole_eV": 0.29, "alignment": "between types I and II, as the two valence edges are nearly level"}, "standard_errors": {}, "definitions": {"valence_offset_eV": "The film's valence edge less the substrate's.", "conduction_offset_eV": "The film's conduction edge less the substrate's.", "work_of_separation_J_per_m2": "The energy to part the interface into two relaxed slabs, with the film still strained.", "shortest_distance_across_A": "The shortest distance between an atom of the substrate and one of the film.", "interface_dipole_eV": "How far joining raises the film's levels against the substrate's, from where a common vacuum level puts them."}, "search": ["the learned potential PET-MAD, with D3's dispersion, relaxed 32 placings, and has a work of separation of 1.01 J/m² for this one", "HgCdO₂ ends, before relaxing and in one cell of its face, in O, HgCd at 0.7 Å, O at 1.4 Å, O at 2.9 Å", "AlGaN₂ ends, before relaxing and in one cell of its face, in GaN, AlN at 0.9 Å, AlN at 2.7 Å", "AlGaN₂'s indices are on its ordered cell's axes, and its (010) is the (10-10) face of its parent wurtzite"], "other_endings": [], "bonding": "shortest distance across 1.92 Å (Ga–O, the film's atom first); contacts within 1.17 times their covalent radii and 0.7 Å of both atoms' shortest: Ga–O 3.0 per nm² at 1.92–1.95 Å, N–Cd 1.5 per nm² at 2.44 Å, Al–Cd 1.5 per nm² at 3.08 Å", "structure": {"cell_A": [[0.0, 6.466, 0.0], [-10.39, 0.0, 0.0], [0.0, 0.0, 56.0]], "symbols": "O Hg Cd O O Hg Cd O O Hg Cd O O Hg Cd O O Hg Cd O O Hg Cd O O Hg Cd O O Hg Cd O O Hg Cd O O Hg Cd O O Hg Cd O O Hg Cd O O Hg Cd O O Hg Cd O O Hg Cd O O Hg Cd O O Hg Cd O O Hg Cd O O Hg Cd O O Hg Cd O O Hg Cd O O Hg Cd O O Hg Cd O O Hg Cd O Ga N Al N N Al N Ga Ga N Al N N Al N Ga Ga N Al N N Al N Ga Ga N Al N N Al N Ga Ga N Al N N Al N Ga Ga N Al N N Al N Ga Ga N Al N N Al N Ga Ga N Al N N Al N Ga Ga N Al N N Al N Ga Ga N Al N N Al N Ga Ga N Al N N Al N Ga Ga N Al N N Al N Ga Ga N Al N N Al N Ga Ga N Al N N Al N Ga Ga N Al N N Al N Ga Ga N Al N N Al N Ga", "substrate_atoms": 96, "positions_from_the_learned_potential_A": [[-5.19, 3.6, 6.56], [-5.19, 5.49, 7.08], [-6.93, 2.37, 7.19], [-5.2, 0.92, 7.63], [-6.93, 2.71, 9.43], [-6.93, 4.57, 10.04], [-5.2, 1.33, 9.97], [-6.93, 6.44, 10.64], [-5.19, 1.89, 12.21], [-5.19, 3.76, 12.89], [-6.93, 0.53, 12.89], [-5.19, 5.63, 13.58], [-6.93, 1.14, 15.12], [-6.93, 3.01, 15.81], [-5.19, 6.24, 15.81], [-6.93, 4.88, 16.49], [-5.19, 0.39, 18.03], [-5.19, 2.26, 18.72], [-6.93, 5.49, 18.72], [-5.19, 4.12, 19.41], [-6.93, 6.1, 20.95], [-6.93, 1.5, 21.63], [-5.19, 4.74, 21.63], [-6.93, 3.37, 22.32], [-5.2, 5.33, 23.94], [-5.18, 0.68, 24.73], [-6.84, 3.89, 24.57], [-5.16, 2.49, 25.51], [-6.87, 4.3, 26.94], [-7.08, 6.18, 27.49], [-5.18, 2.93, 27.82], [-7.35, 1.6, 28.11], [-1.73, 3.6, 6.56], [-1.73, 5.49, 7.08], [-3.46, 2.37, 7.19], [-1.73, 0.92, 7.63], [-3.46, 2.71, 9.43], [-3.46, 4.57, 10.04], [-1.73, 1.33, 9.97], [-3.46, 6.44, 10.64], [-1.73, 1.89, 12.21], [-1.73, 3.76, 12.89], [-3.46, 0.53, 12.89], [-1.73, 5.63, 13.58], [-3.46, 1.14, 15.12], [-3.46, 3.01, 15.81], [-1.73, 6.24, 15.81], [-3.46, 4.88, 16.49], [-1.73, 0.39, 18.03], [-1.73, 2.26, 18.72], [-3.46, 5.49, 18.72], [-1.73, 4.12, 19.41], [-3.46, 6.1, 20.95], [-3.46, 1.5, 21.63], [-1.73, 4.74, 21.63], [-3.46, 3.37, 22.32], [-1.78, 5.28, 23.91], [-1.79, 0.69, 24.46], [-3.54, 3.92, 24.57], [-1.81, 2.58, 25.01], [-3.54, 4.4, 27.01], [-3.33, 6.26, 27.63], [-1.71, 3.09, 27.17], [-3.07, 1.69, 28.28], [-8.66, 3.6, 6.56], [-8.66, 5.49, 7.08], [-0.0, 2.37, 7.19], [-8.66, 0.92, 7.63], [-10.39, 2.71, 9.43], [-10.39, 4.57, 10.04], [-8.66, 1.33, 9.97], [-0.0, 6.44, 10.64], [-8.66, 1.89, 12.21], [-8.66, 3.76, 12.89], [0.0, 0.53, 12.89], [-8.66, 5.63, 13.58], [0.0, 1.14, 15.12], [0.0, 3.01, 15.81], [-8.66, 6.24, 15.81], [0.0, 4.88, 16.49], [-8.66, 0.39, 18.03], [-8.66, 2.26, 18.72], [0.0, 5.49, 18.72], [-8.66, 4.12, 19.41], [0.0, 6.1, 20.95], [0.0, 1.5, 21.63], [-8.66, 4.74, 21.63], [0.0, 3.37, 22.32], [-8.6, 5.25, 23.9], [-8.61, 0.67, 24.44], [-0.0, 3.93, 24.46], [-8.6, 2.56, 24.98], [-10.39, 4.41, 26.69], [-0.01, 6.3, 27.23], [-8.72, 3.03, 27.16], [-0.03, 1.74, 27.56], [-4.69, 5.1, 49.27], [-2.88, 5.1, 49.44], [-2.28, 0.25, 48.75], [-0.35, 0.25, 48.68], [-2.93, 0.25, 46.91], [-4.84, 0.25, 46.84], [-0.27, 5.1, 46.07], [-2.27, 5.1, 46.03], [-4.85, 5.1, 44.2], [-2.86, 5.1, 44.16], [-2.25, 0.25, 43.33], [-0.33, 0.24, 43.3], [-2.93, 0.24, 41.56], [-4.85, 0.25, 41.54], [-0.26, 5.1, 40.71], [-2.25, 5.1, 40.66], [-4.85, 5.1, 38.84], [-2.86, 5.1, 38.8], [-2.25, 0.25, 37.97], [-0.33, 0.24, 37.95], [-2.93, 0.24, 36.2], [-4.85, 0.25, 36.18], [-0.26, 5.1, 35.35], [-2.25, 5.1, 35.31], [-4.86, 5.11, 33.49], [-2.86, 5.09, 33.45], [-2.24, 0.25, 32.66], [-0.33, 0.23, 32.62], [-2.95, 0.21, 30.88], [-4.86, 0.27, 30.78], [-0.28, 5.1, 30.04], [-2.1, 5.08, 30.29], [-9.88, 5.1, 49.27], [-8.07, 5.1, 49.44], [-7.47, 0.25, 48.75], [-5.54, 0.25, 48.68], [-8.12, 0.25, 46.91], [-10.03, 0.25, 46.84], [-5.46, 5.1, 46.07], [-7.47, 5.1, 46.03], [-10.04, 5.1, 44.2], [-8.05, 5.1, 44.16], [-7.45, 0.25, 43.33], [-5.52, 0.24, 43.3], [-8.12, 0.24, 41.56], [-10.04, 0.25, 41.54], [-5.45, 5.1, 40.71], [-7.45, 5.1, 40.66], [-10.04, 5.1, 38.84], [-8.05, 5.1, 38.8], [-7.45, 0.25, 37.97], [-5.52, 0.24, 37.95], [-8.12, 0.24, 36.2], [-10.04, 0.25, 36.18], [-5.45, 5.1, 35.35], [-7.45, 5.1, 35.31], [-10.05, 5.1, 33.49], [-8.05, 5.09, 33.43], [-7.44, 0.26, 32.64], [-5.53, 0.26, 32.59], [-8.14, 0.24, 30.84], [-10.07, 0.25, 30.79], [-5.48, 5.11, 30.03], [-7.32, 5.07, 30.27], [-4.69, 1.86, 49.27], [-2.88, 1.87, 49.44], [-2.28, 3.48, 48.75], [-0.35, 3.48, 48.68], [-2.93, 3.48, 46.91], [-4.84, 3.48, 46.84], [-0.27, 1.86, 46.07], [-2.27, 1.87, 46.03], [-4.85, 1.86, 44.2], [-2.86, 1.87, 44.16], [-2.25, 3.48, 43.33], [-0.33, 3.48, 43.3], [-2.93, 3.48, 41.56], [-4.85, 3.48, 41.54], [-0.26, 1.87, 40.71], [-2.25, 1.86, 40.66], [-4.85, 1.86, 38.84], [-2.86, 1.87, 38.8], [-2.25, 3.48, 37.97], [-0.33, 3.48, 37.95], [-2.93, 3.48, 36.2], [-4.85, 3.48, 36.18], [-0.26, 1.87, 35.35], [-2.25, 1.86, 35.31], [-4.86, 1.87, 33.48], [-2.86, 1.86, 33.45], [-2.24, 3.46, 32.65], [-0.32, 3.49, 32.61], [-2.94, 3.48, 30.85], [-4.85, 3.51, 30.83], [-0.37, 1.86, 30.2], [-2.24, 1.83, 30.02], [-9.88, 1.86, 49.27], [-8.07, 1.87, 49.44], [-7.47, 3.48, 48.75], [-5.54, 3.48, 48.68], [-8.12, 3.48, 46.91], [-10.03, 3.48, 46.84], [-5.46, 1.86, 46.07], [-7.47, 1.87, 46.03], [-10.04, 1.86, 44.2], [-8.05, 1.87, 44.16], [-7.45, 3.48, 43.33], [-5.52, 3.48, 43.3], [-8.12, 3.48, 41.56], [-10.04, 3.48, 41.54], [-5.45, 1.87, 40.71], [-7.45, 1.86, 40.66], [-10.04, 1.86, 38.84], [-8.05, 1.87, 38.8], [-7.45, 3.48, 37.97], [-5.52, 3.48, 37.95], [-8.12, 3.48, 36.2], [-10.04, 3.48, 36.18], [-5.45, 1.87, 35.35], [-7.45, 1.86, 35.31], [-10.06, 1.86, 33.48], [-8.06, 1.86, 33.45], [-7.45, 3.46, 32.64], [-5.53, 3.5, 32.62], [-8.14, 3.44, 30.8], [-10.07, 3.48, 30.78], [-5.42, 1.92, 30.06], [-7.32, 1.82, 30.0]], "relaxed_positions_A": [[-5.19, 3.6, 6.56], [-5.19, 5.49, 7.08], [-6.93, 2.37, 7.19], [-5.2, 0.92, 7.63], [-6.93, 2.71, 9.43], [-6.93, 4.57, 10.04], [-5.2, 1.33, 9.97], [-6.93, 6.44, 10.64], [-5.19, 1.89, 12.21], [-5.19, 3.76, 12.89], [-6.93, 0.53, 12.89], [-5.19, 5.63, 13.58], [-6.93, 1.14, 15.12], [-6.93, 3.01, 15.81], [-5.19, 6.24, 15.81], [-6.93, 4.88, 16.49], [-5.19, 0.39, 18.03], [-5.19, 2.26, 18.72], [-6.93, 5.49, 18.72], [-5.19, 4.12, 19.41], [-6.93, 6.1, 20.95], [-6.93, 1.5, 21.63], [-5.19, 4.74, 21.63], [-6.93, 3.37, 22.32], [-5.21, 5.33, 23.92], [-5.18, 0.69, 24.73], [-6.84, 3.91, 24.58], [-5.17, 2.5, 25.51], [-6.89, 4.3, 26.93], [-7.09, 6.18, 27.51], [-5.18, 2.92, 27.83], [-7.34, 1.61, 28.12], [-1.73, 3.6, 6.56], [-1.73, 5.49, 7.08], [-3.46, 2.37, 7.19], [-1.73, 0.92, 7.63], [-3.46, 2.71, 9.43], [-3.46, 4.57, 10.04], [-1.73, 1.33, 9.97], [-3.46, 6.44, 10.64], [-1.73, 1.89, 12.21], [-1.73, 3.76, 12.89], [-3.46, 0.53, 12.89], [-1.73, 5.63, 13.58], [-3.46, 1.14, 15.12], [-3.46, 3.01, 15.81], [-1.73, 6.24, 15.81], [-3.46, 4.88, 16.49], [-1.73, 0.39, 18.03], [-1.73, 2.26, 18.72], [-3.46, 5.49, 18.72], [-1.73, 4.12, 19.41], [-3.46, 6.1, 20.95], [-3.46, 1.5, 21.63], [-1.73, 4.74, 21.63], [-3.46, 3.37, 22.32], [-1.77, 5.28, 23.9], [-1.8, 0.71, 24.44], [-3.55, 3.96, 24.58], [-1.86, 2.6, 24.95], [-3.54, 4.39, 26.99], [-3.34, 6.24, 27.65], [-1.73, 3.0, 27.16], [-3.08, 1.68, 28.29], [-8.66, 3.6, 6.56], [-8.66, 5.49, 7.08], [-0.0, 2.37, 7.19], [-8.66, 0.92, 7.63], [-10.39, 2.71, 9.43], [-10.39, 4.57, 10.04], [-8.66, 1.33, 9.97], [-0.0, 6.44, 10.64], [-8.66, 1.89, 12.21], [-8.66, 3.76, 12.89], [0.0, 0.53, 12.89], [-8.66, 5.63, 13.58], [0.0, 1.14, 15.12], [0.0, 3.01, 15.81], [-8.66, 6.24, 15.81], [0.0, 4.88, 16.49], [-8.66, 0.39, 18.03], [-8.66, 2.26, 18.72], [0.0, 5.49, 18.72], [-8.66, 4.12, 19.41], [0.0, 6.1, 20.95], [0.0, 1.5, 21.63], [-8.66, 4.74, 21.63], [0.0, 3.37, 22.32], [-8.62, 5.25, 23.9], [-8.61, 0.68, 24.43], [-0.0, 3.89, 24.48], [-8.56, 2.57, 24.94], [-10.4, 4.27, 26.73], [-0.02, 6.18, 27.15], [-8.73, 2.96, 27.17], [-0.05, 1.64, 27.09], [-4.68, 5.12, 49.27], [-2.86, 5.12, 49.45], [-2.27, 0.27, 48.75], [-0.34, 0.27, 48.68], [-2.92, 0.27, 46.91], [-4.83, 0.27, 46.85], [-0.26, 5.12, 46.07], [-2.26, 5.12, 46.03], [-4.84, 5.12, 44.21], [-2.85, 5.12, 44.16], [-2.24, 0.27, 43.33], [-0.32, 0.26, 43.31], [-2.92, 0.26, 41.56], [-4.84, 0.27, 41.54], [-0.25, 5.12, 40.71], [-2.24, 5.12, 40.67], [-4.84, 5.12, 38.85], [-2.85, 5.12, 38.81], [-2.24, 0.27, 37.97], [-0.32, 0.26, 37.95], [-2.92, 0.26, 36.21], [-4.84, 0.27, 36.18], [-0.25, 5.12, 35.35], [-2.24, 5.12, 35.31], [-4.85, 5.13, 33.49], [-2.85, 5.11, 33.45], [-2.23, 0.27, 32.66], [-0.32, 0.26, 32.61], [-2.95, 0.24, 30.88], [-4.85, 0.3, 30.78], [-0.27, 5.13, 30.03], [-2.09, 5.1, 30.28], [-9.87, 5.12, 49.27], [-8.06, 5.12, 49.45], [-7.46, 0.27, 48.75], [-5.53, 0.27, 48.68], [-8.11, 0.27, 46.91], [-10.02, 0.27, 46.85], [-5.45, 5.12, 46.07], [-7.45, 5.12, 46.03], [-10.03, 5.12, 44.21], [-8.04, 5.12, 44.16], [-7.44, 0.27, 43.33], [-5.51, 0.26, 43.31], [-8.11, 0.26, 41.56], [-10.03, 0.27, 41.54], [-5.44, 5.12, 40.71], [-7.44, 5.12, 40.67], [-10.03, 5.12, 38.85], [-8.04, 5.12, 38.81], [-7.44, 0.27, 37.97], [-5.51, 0.26, 37.95], [-8.11, 0.26, 36.21], [-10.03, 0.27, 36.18], [-5.44, 5.12, 35.35], [-7.44, 5.12, 35.31], [-10.04, 5.12, 33.48], [-8.04, 5.11, 33.44], [-7.44, 0.28, 32.65], [-5.53, 0.28, 32.59], [-8.13, 0.26, 30.84], [-10.08, 0.3, 30.77], [-5.47, 5.14, 30.03], [-7.31, 5.1, 30.28], [-4.68, 1.88, 49.27], [-2.86, 1.89, 49.45], [-2.27, 3.5, 48.75], [-0.34, 3.5, 48.68], [-2.92, 3.5, 46.91], [-4.83, 3.5, 46.85], [-0.26, 1.89, 46.07], [-2.26, 1.89, 46.03], [-4.84, 1.89, 44.21], [-2.85, 1.89, 44.16], [-2.24, 3.5, 43.33], [-0.32, 3.5, 43.31], [-2.92, 3.5, 41.56], [-4.84, 3.5, 41.54], [-0.25, 1.89, 40.71], [-2.24, 1.88, 40.67], [-4.84, 1.89, 38.85], [-2.85, 1.89, 38.81], [-2.24, 3.5, 37.97], [-0.32, 3.5, 37.95], [-2.92, 3.5, 36.21], [-4.84, 3.5, 36.18], [-0.25, 1.89, 35.35], [-2.24, 1.88, 35.31], [-4.85, 1.89, 33.49], [-2.86, 1.88, 33.45], [-2.22, 3.48, 32.65], [-0.31, 3.51, 32.61], [-2.93, 3.5, 30.85], [-4.84, 3.54, 30.83], [-0.33, 1.89, 30.1], [-2.2, 1.85, 30.03], [-9.87, 1.88, 49.27], [-8.06, 1.89, 49.45], [-7.46, 3.5, 48.75], [-5.53, 3.5, 48.68], [-8.11, 3.5, 46.91], [-10.02, 3.5, 46.85], [-5.45, 1.89, 46.07], [-7.45, 1.89, 46.03], [-10.03, 1.89, 44.21], [-8.04, 1.89, 44.16], [-7.44, 3.5, 43.33], [-5.51, 3.5, 43.31], [-8.11, 3.5, 41.56], [-10.03, 3.5, 41.54], [-5.44, 1.89, 40.71], [-7.44, 1.88, 40.67], [-10.03, 1.89, 38.85], [-8.04, 1.89, 38.81], [-7.44, 3.5, 37.97], [-5.51, 3.5, 37.95], [-8.11, 3.5, 36.21], [-10.03, 3.5, 36.18], [-5.44, 1.89, 35.35], [-7.44, 1.88, 35.31], [-10.05, 1.89, 33.48], [-8.05, 1.88, 33.45], [-7.44, 3.48, 32.64], [-5.53, 3.52, 32.62], [-8.13, 3.46, 30.8], [-10.08, 3.48, 30.76], [-5.42, 1.95, 30.06], [-7.32, 1.84, 30.02]], "largest_force_eV_per_A": 0.041}, "run_times": ["structure search with the learned potential PET-MAD and D3 (224 atoms): 590 s on 16 vCPUs (AMD EPYC).", "r²SCAN+rVV10 potentials and edges of a bulk crystal in our DFT code, 2 runs (4 to 8 atoms): 4 to 5 s each on 16 vCPUs (AMD EPYC).", "HSE06 band edges of a bulk crystal in our DFT code, 2 runs (4 to 8 atoms): 6 to 7 s each on 16 vCPUs (AMD EPYC).", "r²SCAN+rVV10 relaxation of a slab in our DFT code, 3 runs (96 to 224 atoms): 488 to 1,484 s each on 16 vCPUs (Intel Xeon).", "r²SCAN+rVV10 single point of a slab in our DFT code, 3 runs (96 to 224 atoms): 53 to 339 s each on 16 vCPUs (Intel Xeon)."]}